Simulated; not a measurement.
{"series": "Adsorption of TaCl5 on wurtzite ZnO(10-10)", "what_changes": "how the surface is ended", "about": "These values are gathered from the members' own records, and the series may have further members that aren't given here. A pair of members is compared in the methods that have both. The methods disagree on it if two put it in opposite orders, each by more than any stated margin, and it's otherwise too close to tell if one is within that margin. Signs are counted likewise. A percentage is null where the mean size is within the margin. Agreement between methods doesn't show that they're right.", "quantities": [{"quantity": "adsorption energy, in eV", "methods_and_checks": ["Plane-wave PAW DFT, with one adsorbate in a periodic slab's cell. A learned potential proposed the poses, r²SCAN+rVV10 relaxed the best, and the other functionals took its lowest structure, which they relaxed again on metals and left as it was elsewhere, so another form may be lower in them. Each value is for the lowest structure found in which the adsorbate stays whole, counted from the clean slab and the free adsorbate, and is negative for binding. A member that reacted in every start, or in effect in its lowest structure, is missing. Reactions weren't searched for and no barrier was calculated, so a member with no remark on a lower product may be only metastable too. Members can also differ in their cell, as each one's coverage shows, and unlike surfaces in their slab's thickness and in how fully they're ended."], "members": [{"member": "bare wurtzite ZnO(10-10)", "note": "0.7 per nm²; Ta bonded to the surface's O at 1.88 Å, with 1 Zn–O bond of the slab opened; the search also met a lower product of a reaction, at -4.06 eV in r²SCAN+rVV10; its class is unchecked against measurements", "r²SCAN+rVV10": -3.95, "rev-vdW-DF2": -3.37, "RPBE-D3": -3.34, "HSE06-D3": -4.22, "ωB97M-V": -4.2}, {"member": "fluorinated wurtzite ZnO(10-10), with 11.9 F per nm²", "note": "0.7 per nm²; Ta bonded to the surface's F at 1.94 Å, with 1 Zn–F bond of the slab opened; counted from a metastable form of the clean slab; the search also met a lower product of a reaction, at -2.68 eV in r²SCAN+rVV10; its class is unchecked against measurements", "r²SCAN+rVV10": -1.67, "rev-vdW-DF2": -1.22, "RPBE-D3": -1.03, "HSE06-D3": -1.6, "ωB97M-V": -1.64}, {"member": "hydroxylated wurtzite ZnO(10-10), with 3.0 terminal OH, 3.0 bridging OH and 3.0 H₂O per nm²", "note": "0.7 per nm²; Ta bonded to the surface's O at 1.82 Å, hydrogen-bonded, with 2 O–H bonds of the slab opened; its class is unchecked against measurements", "r²SCAN+rVV10": -2.58, "rev-vdW-DF2": -2.09, "RPBE-D3": -2.16, "HSE06-D3": -2.71, "ωB97M-V": -2.77}], "agreement": {"margin": 0.05, "all methods": {"on_each_member's_sign": {"agree": 3, "disagree": 0}, "on_each_pair's_order": {"agree": 3, "disagree": 0}}, "rev-vdW-DF2 against r²SCAN+rVV10": {"on_each_member's_sign": {"agree": 3, "disagree": 0}, "on_each_pair's_order": {"agree": 3, "disagree": 0}, "mean_difference": 0.507, "mean_absolute_difference_as_percent_of_the_mean_size": 18.5, "mean_absolute_difference_in_changes_between_members_as_percent_of_their_mean_size": 5.7}, "RPBE-D3 against r²SCAN+rVV10": {"on_each_member's_sign": {"agree": 3, "disagree": 0}, "on_each_pair's_order": {"agree": 3, "disagree": 0}, "mean_difference": 0.557, "mean_absolute_difference_as_percent_of_the_mean_size": 20.4, "mean_absolute_difference_in_changes_between_members_as_percent_of_their_mean_size": 9.6}, "HSE06-D3 against r²SCAN+rVV10": {"on_each_member's_sign": {"agree": 3, "disagree": 0}, "on_each_pair's_order": {"agree": 3, "disagree": 0}, "mean_difference": -0.11, "mean_absolute_difference_as_percent_of_the_mean_size": 5.7, "mean_absolute_difference_in_changes_between_members_as_percent_of_their_mean_size": 14.9}, "ωB97M-V against r²SCAN+rVV10": {"on_each_member's_sign": {"agree": 3, "disagree": 0}, "on_each_pair's_order": {"agree": 3, "disagree": 0}, "mean_difference": -0.137, "mean_absolute_difference_as_percent_of_the_mean_size": 5.7, "mean_absolute_difference_in_changes_between_members_as_percent_of_their_mean_size": 12.3}}}]}